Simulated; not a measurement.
{"reaction": "Nb(CH3O)5 + Zn(C2H5)2 → Nb(C2H5)(CH3O)4 + Zn(C2H5)(CH3O)", "what": "Exchange of ligands in the gas: CH3O on Nb changes places with C2H5 on the Zn of Zn(C2H5)2.", "about": "One reaction of two uncharged molecules in the gas. The first is a precursor for atomic layer or chemical vapour deposition, a fragment of one or the product of its earlier exchanges, and the other a co-reactant, etchant, by-product or radical that it may meet. Such reactions run where doses overlap, and are only analogues of those on a surface. The reaction was listed by rule, so the same pair may react faster in another way, and its molecules may never have been made. Each is taken as a monomer, though some, such as BH3 and many of Al's, dimerise. Formulas show which atoms are joined, and no multiple bonds.", "method": {"program": "PySCF 2.15.1, in Gaussian basis sets with density fitting. Elements beyond Kr have scalar-relativistic core potentials, and lighter ones no relativity.", "search": "The learned potential OrbMol-v2 searched each molecule's shapes, conformers and spins. It sought the path from random guesses with the bonds half made, and by drawing the free molecules together, and followed each saddle down on both sides. Isomers of one complex are taken to interconvert freely.", "structures": "The lowest few forms of each molecule and the lowest path's saddles were relaxed in ωB97X-D3(BJ), in def2-TZVP with def2-SVP on C and H. So were that path's intermediates, and the reactants' complex and the deepest one where the potential binds them by over 34 kJ/mol, in one whole spin. That functional also gave the harmonic vibrations (by finite differences), the dipoles, the Mayer bond orders and the Hirshfeld charges, whose free atoms are spherical, spin-restricted Hartree–Fock ones.", "energies": "Single points on those structures in def2-TZVPD, with no counterpoise correction. ωB97M-V is the main method, and each molecule has the spin that is lowest in it. Open shells are unrestricted, and so is a singlet saddle, pair's complex or molecule with a partly filled d shell, where ωB97X-D3(BJ) finds that lower. Those states were tested for stability only in that functional, from which the others start. The d⁰ molecules of Cr, Ru and Os were tested too, unless a doubt says otherwise, but are taken as open shells only where all four functionals prefer that by 8 kJ/mol or more, since exact exchange favours it. Other singlet molecules are restricted and untested. r²SCAN has no exact exchange, and usually puts barriers too low. Spin–orbit coupling is left out, but for the levels of free O, OH and halogen atoms, which are from separate first-order PBE0 runs in our DFT code.", "thermal_terms": "Ideal gases at 1 bar, of rigid rotors with unscaled harmonic vibrations, each in one conformer. The entropy of modes under about 100 cm⁻¹ is damped by Grimme's formula. All the methods share these terms."}, "known_errors": ["Against measurements on small molecules, ωB97M-V missed three of our five marks. Its reaction enthalpies are off by 7 kJ/mol on average (8%) in 27 cases with no transition metal, which passed, and by 20 (24%) in 14 with one, which missed. Its 16 rates of abstraction are off threefold on average, which passed. Its 12 other rates are off twentyfold, and their changes between like cases by 106%, which missed. The worst are its only two of transition metals: Ti(NMe2)4 with NH3 is ten million times too slow, for no known reason, and Fe(CO)4 with H2, which changes spin, 20,000 times too fast. Its 20 activation energies are off by 7 kJ/mol (42%), which missed. In that order CCSD(T), which lacks that Ti case, is off by 6%, 16%, elevenfold, eightfold and 21%. Four more cases have no calculated rate. Nearly all the rates are of silanes and germanes, and none is of Mo, W, Ru, Rh or Ir, nor of an exchange between centres, a silylation, an addition to an oxo or a transfer of O.", "In 47 random cases with a rate, most of them small, a separate search from other random starts gave one over ten times higher in 1 (2%), by 300,000 times, and over ten times lower in 2.", "DFT refines only the potential's lowest saddle for a stage, unless that fails. "], "molecules": {"Nb(CH3O)5": {"spin": "singlet", "reacting_bonds": ["Nb–O 1.90 Å, order 0.96"], "charges_e": ["Nb +1.00"], "dipole_D": 1.19, "symmetry_number": 1}, "Zn(C2H5)2": {"spin": "singlet", "reacting_bonds": ["Zn–C 1.96 Å, order 0.97"], "charges_e": ["Zn +0.48"], "dipole_D": 0.13, "symmetry_number": 2}, "Nb(C2H5)(CH3O)4": {"spin": "singlet", "reacting_bonds": ["Nb–C 2.18 Å, order 1.01"], "charges_e": ["Nb +0.93"], "dipole_D": 1.73, "symmetry_number": 1}, "Zn(C2H5)(CH3O)": {"spin": "singlet", "reacting_bonds": ["Zn–O 1.78 Å, order 0.90"], "charges_e": ["Zn +0.55"], "dipole_D": 1.65, "symmetry_number": 1}}, "reaction_enthalpy_at_298_K_kJ_mol": {"ωB97M-V": 67.7, "PW6B95-D3(BJ)": 65.9, "PBE0-D3(BJ)": 66.2, "r²SCAN-D4": 69.6, "range": "3.7 kJ/mol, 5% of their mean size", "signs": "agree"}, "of_which_zero_point_kJ_mol": 0.5, "reaction_entropy_at_298_K_J_mol_K": 9.2, "ωB97M-V_reaction_free_energy_at_1_bar_kJ_mol": {"100 °C": 64.4, "200 °C": 63.7, "300 °C": 63.0, "400 °C": 62.4}, "paths": [{"whole_spin": "singlet", "tries": 112, "path": "The lowest found, which DFT didn't confirm whole, so it has no rate. A lower one may exist.", "stages": [{"no_saddle_in_DFT": "The potential has one between the reactants' complex and the products' complex. DFT converged no saddle from it.", "electronic_energy_of_the_potentials_saddle_over_the_free_reactants_kJ_mol": {"ωB97M-V": -51.3, "PW6B95-D3(BJ)": -53.8, "PBE0-D3(BJ)": -42.5, "r²SCAN-D4": -48.2, "range": "11.3 kJ/mol, 23% of their mean size", "signs": "agree"}}], "lowest_complexes_found": [{"what": "the products' complex", "enthalpy_over_the_free_reactants_at_298_K_kJ_mol": {"ωB97M-V": -74.9, "PW6B95-D3(BJ)": -70.2, "PBE0-D3(BJ)": -59.5, "r²SCAN-D4": -63.7, "range": "15.4 kJ/mol, 23% of their mean size", "signs": "agree"}, "entropy_at_298_K_J_mol_K": -218.2, "parting": ["Nb–O 2.12 Å, order 0.56", "Zn–C 4.32 Å, order 0.00"], "forming": ["Nb–C 2.19 Å, order 1.02", "Zn–O 2.06 Å, order 0.32"], "other_bonds_between_the_two": ["O–Zn 2.06 Å, order 0.30", "O–Zn 2.11 Å, order 0.26"], "charge_on_the_first_reactants_atoms_e": 0.0}, {"what": "the reactants' complex", "enthalpy_over_the_free_reactants_at_298_K_kJ_mol": {"ωB97M-V": -47.0, "PW6B95-D3(BJ)": -46.8, "PBE0-D3(BJ)": -39.3, "r²SCAN-D4": -47.2, "range": "7.9 kJ/mol, 18% of their mean size", "signs": "agree"}, "entropy_at_298_K_J_mol_K": -191.6, "parting": ["Nb–O 1.98 Å, order 0.70", "Zn–C 2.03 Å, order 0.78"], "forming": ["Nb–C 2.87 Å, order 0.23", "Zn–O 2.23 Å, order 0.16"], "charge_on_the_first_reactants_atoms_e": 0.11}]}], "run_times": ["search over shapes, conformers and spins, with the learned potential OrbMol-v2, 2 runs (26 to 28 atoms): 207 to 215 s each on 16 vCPUs (AMD EPYC).", "ωB97X-D3(BJ) relaxations and vibrations, and single points in four functionals, in PySCF, 2 runs (26 to 28 atoms): 2,175 to 2,982 s each on 16 vCPUs (AMD EPYC).", "search over shapes, conformers and spins, with the learned potential OrbMol-v2, 2 runs (13 to 15 atoms): 29 to 30 s each on 4 vCPUs (AMD EPYC, Intel Xeon).", "ωB97X-D3(BJ) relaxations and vibrations, and single points in four functionals, in PySCF, 2 runs (13 to 15 atoms): 303 to 314 s each on 8 vCPUs (AMD EPYC).", "search for a reaction's path, with the learned potential OrbMol-v2 (41 atoms): 5,174 s on 16 vCPUs (AMD EPYC).", "ωB97X-D3(BJ) saddle search and vibrations, and single points in four functionals, in PySCF (41 atoms): 51,438 s on 32 vCPUs (AMD EPYC).", "ωB97X-D3(BJ) relaxation of a complex, its vibrations, and single points in four functionals, in PySCF, 2 runs (41 atoms): 8,566 to 16,858 s each on 32 vCPUs (AMD EPYC, Intel Xeon)."]}